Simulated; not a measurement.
{"material": "R-3m LiRhO₂(0001) on P-4m2 Si₃Ge(210) [diamond structure (310)]", "family": "junctions of semiconductors and insulators", "design": {"substrate": "Si3Ge", "film": "LiRhO2", "fit": 1}, "method": "One abrupt interface between two stoichiometric slabs in vacuum, at 0 K, with the film strained to the substrate. Indices are on the axes of each space group's standard setting. Each crystal was relaxed beforehand in r²SCAN+rVV10 in VASP. The learned potential PET-MAD ranked its faces and endings, and with D3 chose the arrangement, and but for magnetic metals and some other magnets set the film's thinning and inner displacements and each slab's far face, which DFT holds as they are. r²SCAN+rVV10 in our DFT code (PAW, 480 eV, dipole correction) relaxed up to 6 Å on each side of the interface, and the same atoms of each slab alone, for up to three pairs of endings. The values are those of the pair with the highest work of separation less the cost of its two cuts, which is the potential's less what the bare slabs gain in DFT. Band edges are those of the unstrained bulk crystals in HSE06, plus any spin–orbit shift from r²SCAN in VASP, lined up by the atoms' potentials in each slab's middle, and followed to the interface along any field there.", "check_against_measurements": {"summary": "The valence offsets were compared with published measurements on 103 pairs, whatever face was measured, and the conduction offsets on 40, many of them derived from measured gaps. They were 0.91 and 0.93 eV off (root mean square). Half of the valence offsets were within 0.38 eV, but 19 missed by over 1 eV, and the worst by 3.9 eV. Sorted afterwards, those with a face that is said to be made neutral by a partly filled plane, or with a warning of a field, did no better than predicting no change, and those with a gap of over 6 eV were about 1.2 eV off. The work and the dipole are unchecked. About a fifth of the library was added after this comparison: most of its magnets, ordered alloys and semimetals, every crystal of over 24 atoms, and those with Pr, Nd or a noble gas.", "properties": {"valence offset": {"bar": "missed, with a mean error in a change of 0.92 eV, against a bar of 0.35 and 1.76 for predicting no change", "least_change_taken_as_resolved": "0.95 eV"}, "conduction offset": {"bar": "missed, with a mean error in a change of 0.70 eV, against a bar of 0.35 and 1.42 for predicting no change", "least_change_taken_as_resolved": "0.95 eV"}}}, "known_limit": "Our DFT code often warns that a k-mesh, which is shifted off Γ, lacks the crystal's symmetry. For 107 bulk crystals with that warning, the HSE06 gaps were within 0.1 eV of VASP's. Its effect on the slabs is untested.", "warnings": ["Under this face, Si₃Ge's ordered cell has planes with unlike shares of Si and Ge, where a random alloy's are alike. So its bare levels and the values belong to this ordering and ending, and needn't be the alloy's.", "Si₃Ge is a small ordered cell, which stands for a crystal whose mixed atoms are usually disordered. Its gap and band edges may differ from a random one's by a few tenths of an eV.", "Nothing tests how far the two crystals would react in time, or whether this interface could be grown. Other faces, endings or oxygen contents can give very different values."], "caution": "Some of these results are doubtful; see the notes after them.", "substrate": {"formula": "Si3Ge", "space_group": "P-4m2", "lattice_lengths_A": [3.868, 3.868, 5.496], "face": "(210)", "cells_in_the_ending": 1, "outer_planes_before_relaxing": "Si, SiGe at 0.9 Å, Si₂ at 1.7 Å, SiGe at 2.6 Å (the cut goes through a plane of Si₂, and leaves it partly filled, with Si)", "on_the_relaxed_bare_face": "each element's outermost atom lies at a depth of 0.0 Å for Si and 1.1 Å for Ge", "hse06_gap_eV": 0.82, "r2scan_rvv10_gap_without_spin_orbit_coupling_eV": 0.47, "spin_orbit_coupling_included": true, "bare_ionisation_energy_eV": 5.1, "bare_electron_affinity_eV": 4.27}, "film": {"formula": "LiRhO2", "space_group": "R-3m", "lattice_lengths_A": [3.034, 3.034, 13.973], "face": "(0001)", "cells_in_the_ending": 2, "outer_planes_before_relaxing": "Li, O₂ at 1.2 Å, Rh₂ at 2.3 Å", "on_the_relaxed_bare_face": "each element's outermost atom lies at a depth of 0.0 Å for Li, 0.8 Å for O and 1.9 Å for Rh", "note": "The lattice lengths are the unstrained crystal's, and the bare levels the strained film's.", "hse06_gap_eV": 3.38, "r2scan_rvv10_gap_without_spin_orbit_coupling_eV": 1.85, "spin_orbit_coupling_included": true, "bare_ionisation_energy_eV": 3.8, "bare_electron_affinity_eV": 0.42}, "fit": "6 cells of LiRhO₂(0001) on 1 of Si₃Ge(210), with [10-10] along [001], in 47.5 Å² and 154 atoms; the film is strained by +4.6% and −5.0% in the plane and +0.3% along its normal", "values": {"valence_offset_eV": -1.64, "conduction_offset_eV": 0.92, "work_of_separation_J_per_m2": 0.96, "shortest_distance_across_A": 1.73, "interface_dipole_eV": -2.93, "alignment": "straddling (type I), with the lower conduction edge in Si₃Ge and the higher valence edge in Si₃Ge"}, "standard_errors": {}, "definitions": {"valence_offset_eV": "The film's valence edge less the substrate's.", "conduction_offset_eV": "The film's conduction edge less the substrate's.", "work_of_separation_J_per_m2": "The energy to part the interface into two relaxed slabs, with the film still strained.", "shortest_distance_across_A": "The shortest distance between an atom of the substrate and one of the film.", "interface_dipole_eV": "How far joining raises the film's levels against the substrate's, from where a common vacuum level puts them."}, "search": ["the learned potential PET-MAD, with D3's dispersion, relaxed 32 placings, and has a work of separation of 1.14 J/m² for this one", "Si₃Ge ends, before relaxing and in one cell of its face, in Si, SiGe at 0.9 Å, Si₂ at 1.7 Å, SiGe at 2.6 Å (the cut goes through a plane of Si₂, and leaves it partly filled, with Si)", "LiRhO₂(0001) is made neutral by a partly filled outer plane, and ends, before relaxing and in 2 cells of its face, in Li, O₂ at 1.2 Å, Rh₂ at 2.3 Å", "Si₃Ge's indices are on its ordered cell's axes, and its (210) is the (310) face of its parent diamond structure", "the far face of Si₃Ge, away from the interface, is capped with hydrogen, which the count of atoms includes"], "other_endings": [], "bonding": "shortest distance across 1.73 Å (O–Si, the film's atom first); contacts within 1.17 times their covalent radii and 0.7 Å of both atoms' shortest: O–Si 2.1 per nm² at 1.73 Å, Li–Si 6.3 per nm² at 2.53–2.75 Å", "structure": {"cell_A": [[5.496, 0.0, 0.0], [0.0, 8.649, 0.0], [0.0, 0.0, 56.0]], "symbols": "Si Ge Si Si Si Ge Si Si Si Ge Si Si Si Ge Si Si Si Ge Si Si Si Ge Si Si Si Ge Si Si Si Ge Si Si Si Ge Si Si Si Ge Si Si Si Ge Si Si Si Ge Si Si Si Ge Si Si H H H H H H Li O O Rh Rh O O Li Li O O Rh Rh O O Li Li O O Rh Rh O O Li Li O O Rh Rh O O Li Li O O Rh Rh O O Li Li O O Rh Rh O O Li Li O O Rh Rh O O Li Li O O Rh Rh O O Li Li O O Rh Rh O O Li Li O O Rh Rh O O Li Li O O Rh Rh O O Li Li O O Rh Rh O O Li", "substrate_atoms": 58, "positions_from_the_learned_potential_A": [[2.99, 4.6, 8.02], [0.11, 1.83, 8.87], [1.39, 6.06, 8.91], [2.69, 7.75, 9.84], [4.09, 3.45, 9.75], [5.5, 5.16, 10.62], [1.4, 0.88, 10.63], [2.75, 2.6, 11.48], [4.1, 6.9, 11.51], [5.49, 0.0, 12.35], [1.41, 4.33, 12.36], [2.75, 6.05, 13.23], [4.08, 1.73, 13.22], [0.0, 3.46, 14.09], [1.4, 7.78, 14.09], [2.75, 0.86, 14.95], [4.09, 5.19, 14.95], [0.0, 6.92, 15.82], [1.4, 2.59, 15.82], [2.75, 4.32, 16.68], [4.09, 0.0, 16.68], [0.0, 1.73, 17.55], [1.4, 6.05, 17.55], [2.75, 7.78, 18.41], [4.09, 3.46, 18.41], [0.0, 5.19, 19.28], [1.4, 0.86, 19.28], [2.75, 2.59, 20.14], [4.09, 6.92, 20.14], [0.0, 0.0, 21.01], [1.4, 4.32, 21.01], [2.75, 6.05, 21.87], [4.09, 1.73, 21.87], [0.0, 3.46, 22.74], [1.4, 7.78, 22.74], [2.75, 0.86, 23.6], [4.09, 5.19, 23.6], [0.0, 6.92, 24.47], [1.4, 2.59, 24.47], [2.71, 4.34, 25.31], [4.1, 0.01, 25.33], [0.02, 1.74, 26.22], [1.39, 6.05, 26.24], [2.81, 7.74, 27.05], [4.08, 3.51, 27.03], [5.38, 5.3, 27.99], [1.47, 0.79, 27.93], [2.77, 2.59, 28.74], [3.89, 6.93, 28.97], [0.02, 8.61, 29.65], [0.86, 3.77, 29.54], [4.72, 2.15, 30.2], [4.03, 5.46, 7.38], [2.48, 3.71, 6.95], [4.93, 0.76, 8.03], [1.05, 2.55, 7.92], [0.54, 6.64, 7.83], [3.54, 8.23, 8.72], [1.69, 3.76, 49.05], [2.62, 5.2, 48.28], [5.48, 3.76, 48.2], [3.66, 3.76, 47.19], [0.89, 5.2, 47.1], [4.58, 5.2, 46.08], [1.92, 3.76, 46.04], [2.68, 5.2, 44.82], [5.41, 3.76, 44.81], [3.48, 3.76, 43.58], [0.73, 5.2, 43.58], [4.45, 5.2, 42.49], [1.7, 3.76, 42.49], [5.43, 3.76, 41.41], [2.68, 5.2, 41.41], [3.54, 3.76, 40.16], [0.79, 5.2, 40.16], [4.39, 5.2, 38.91], [1.64, 3.76, 38.91], [5.37, 3.76, 37.82], [2.62, 5.2, 37.82], [0.85, 5.2, 36.73], [3.59, 3.76, 36.73], [4.4, 5.2, 35.52], [1.68, 3.75, 35.52], [5.18, 3.73, 34.21], [2.42, 5.13, 34.26], [0.65, 5.2, 33.15], [3.39, 3.76, 33.16], [1.64, 3.79, 32.05], [4.33, 5.2, 32.15], [2.74, 5.37, 30.99], [1.69, 6.64, 49.05], [2.62, 8.08, 48.28], [5.48, 6.64, 48.2], [3.66, 6.64, 47.19], [0.89, 8.08, 47.1], [4.58, 8.08, 46.08], [1.92, 6.64, 46.04], [2.68, 8.08, 44.82], [5.41, 6.64, 44.81], [3.48, 6.64, 43.58], [0.73, 8.08, 43.58], [4.45, 8.08, 42.49], [1.7, 6.64, 42.49], [5.43, 6.64, 41.41], [2.68, 8.08, 41.41], [3.54, 6.64, 40.16], [0.79, 8.08, 40.16], [4.39, 8.08, 38.91], [1.64, 6.64, 38.91], [5.37, 6.64, 37.82], [2.62, 8.08, 37.82], [0.85, 8.08, 36.73], [3.59, 6.64, 36.73], [4.36, 8.07, 35.52], [1.56, 6.64, 35.5], [5.24, 6.63, 34.29], [2.44, 8.13, 34.29], [0.66, 8.07, 33.18], [3.42, 6.63, 33.24], [1.7, 6.63, 32.13], [4.33, 8.07, 32.2], [2.5, 8.01, 31.05], [1.69, 0.87, 49.05], [2.62, 2.31, 48.28], [5.48, 0.87, 48.2], [3.66, 0.87, 47.19], [0.89, 2.31, 47.1], [4.58, 2.31, 46.08], [1.92, 0.87, 46.04], [2.68, 2.31, 44.82], [5.41, 0.88, 44.81], [3.48, 0.87, 43.58], [0.73, 2.31, 43.58], [4.45, 2.31, 42.49], [1.7, 0.87, 42.49], [5.43, 0.87, 41.41], [2.68, 2.31, 41.41], [3.54, 0.87, 40.16], [0.79, 2.31, 40.16], [4.39, 2.31, 38.91], [1.64, 0.87, 38.91], [5.37, 0.87, 37.82], [2.62, 2.31, 37.82], [0.85, 2.31, 36.73], [3.59, 0.87, 36.73], [4.47, 2.32, 35.54], [1.63, 0.88, 35.51], [5.21, 0.89, 34.24], [2.34, 2.32, 34.24], [0.65, 2.31, 33.13], [3.41, 0.87, 33.2], [1.68, 0.84, 32.1], [4.35, 2.3, 31.88], [2.31, 2.29, 31.2]], "relaxed_positions_A": [[2.99, 4.6, 8.02], [0.11, 1.83, 8.87], [1.39, 6.06, 8.91], [2.69, 7.75, 9.84], [4.09, 3.45, 9.75], [5.5, 5.16, 10.62], [1.4, 0.88, 10.63], [2.75, 2.6, 11.48], [4.1, 6.9, 11.51], [5.49, 0.0, 12.35], [1.41, 4.33, 12.36], [2.75, 6.05, 13.23], [4.08, 1.73, 13.22], [0.0, 3.46, 14.09], [1.4, 7.78, 14.09], [2.75, 0.86, 14.95], [4.09, 5.19, 14.95], [0.0, 6.92, 15.82], [1.4, 2.59, 15.82], [2.75, 4.32, 16.68], [4.09, 0.0, 16.68], [0.0, 1.73, 17.55], [1.4, 6.05, 17.55], [2.75, 7.78, 18.41], [4.09, 3.46, 18.41], [0.0, 5.19, 19.28], [1.4, 0.86, 19.28], [2.75, 2.59, 20.14], [4.09, 6.92, 20.14], [0.0, 0.0, 21.01], [1.4, 4.32, 21.01], [2.75, 6.05, 21.87], [4.09, 1.73, 21.87], [0.0, 3.46, 22.74], [1.4, 7.78, 22.74], [2.75, 0.86, 23.6], [4.09, 5.19, 23.6], [0.0, 6.92, 24.47], [1.4, 2.59, 24.47], [2.72, 4.34, 25.31], [4.1, 0.01, 25.33], [0.01, 1.74, 26.21], [1.4, 6.07, 26.23], [2.82, 7.75, 27.07], [4.1, 3.52, 27.04], [5.39, 5.34, 27.98], [1.46, 0.81, 27.9], [2.75, 2.61, 28.76], [3.9, 6.92, 29.01], [-0.02, 8.67, 29.62], [0.77, 3.7, 29.45], [4.67, 2.15, 30.24], [4.03, 5.46, 7.38], [2.48, 3.71, 6.95], [4.93, 0.76, 8.03], [1.05, 2.55, 7.92], [0.54, 6.64, 7.83], [3.54, 8.23, 8.72], [1.7, 3.74, 49.17], [2.63, 5.18, 48.39], [5.49, 3.74, 48.32], [3.67, 3.74, 47.3], [0.9, 5.18, 47.22], [4.59, 5.18, 46.2], [1.93, 3.74, 46.16], [2.68, 5.18, 44.94], [5.42, 3.74, 44.92], [3.48, 3.74, 43.69], [0.74, 5.18, 43.69], [4.46, 5.18, 42.61], [1.71, 3.74, 42.61], [5.44, 3.74, 41.52], [2.69, 5.18, 41.52], [3.54, 3.74, 40.27], [0.8, 5.18, 40.27], [4.4, 5.18, 39.02], [1.65, 3.74, 39.02], [5.38, 3.74, 37.93], [2.63, 5.18, 37.93], [0.86, 5.18, 36.85], [3.6, 3.74, 36.85], [4.37, 5.18, 35.58], [1.66, 3.74, 35.59], [5.18, 3.71, 34.28], [2.43, 5.12, 34.34], [0.65, 5.18, 33.23], [3.4, 3.74, 33.23], [1.66, 3.78, 32.13], [4.35, 5.19, 32.23], [2.75, 5.34, 31.03], [1.7, 6.62, 49.17], [2.63, 8.06, 48.39], [5.49, 6.62, 48.32], [3.67, 6.62, 47.3], [0.9, 8.07, 47.22], [4.59, 8.06, 46.2], [1.93, 6.62, 46.16], [2.68, 8.06, 44.94], [5.42, 6.63, 44.92], [3.48, 6.62, 43.69], [0.74, 8.06, 43.69], [4.46, 8.06, 42.61], [1.71, 6.62, 42.61], [5.44, 6.62, 41.52], [2.69, 8.06, 41.52], [3.54, 6.62, 40.27], [0.8, 8.06, 40.27], [4.4, 8.06, 39.02], [1.65, 6.62, 39.02], [5.38, 6.62, 37.93], [2.63, 8.06, 37.93], [0.86, 8.06, 36.85], [3.6, 6.62, 36.85], [4.34, 8.06, 35.59], [1.55, 6.62, 35.56], [5.23, 6.62, 34.37], [2.44, 8.11, 34.37], [0.66, 8.06, 33.25], [3.43, 6.62, 33.3], [1.7, 6.61, 32.21], [4.35, 8.06, 32.27], [2.43, 8.0, 31.07], [1.7, 0.86, 49.17], [2.63, 2.3, 48.39], [5.49, 0.86, 48.32], [3.67, 0.86, 47.3], [0.9, 2.3, 47.22], [4.59, 2.3, 46.2], [1.93, 0.86, 46.16], [2.68, 2.3, 44.94], [5.42, 0.86, 44.92], [3.48, 0.86, 43.69], [0.74, 2.3, 43.69], [4.46, 2.3, 42.61], [1.71, 0.86, 42.61], [5.44, 0.86, 41.52], [2.69, 2.3, 41.52], [3.54, 0.86, 40.27], [0.8, 2.3, 40.27], [4.4, 2.3, 39.02], [1.65, 0.86, 39.02], [5.38, 0.86, 37.93], [2.63, 2.3, 37.93], [0.86, 2.3, 36.85], [3.6, 0.86, 36.85], [4.49, 2.3, 35.62], [1.62, 0.86, 35.58], [5.21, 0.88, 34.31], [2.33, 2.31, 34.3], [0.65, 2.3, 33.19], [3.41, 0.86, 33.27], [1.7, 0.82, 32.17], [4.34, 2.29, 31.93], [2.22, 2.28, 31.21]], "largest_force_eV_per_A": 0.069}, "notes_on_the_results": {"warnings": ["Si₃Ge's bare levels, and so the dipole, are those of its partly filled plane, and may be far from a real surface's. So may the line-up, where the crystals hardly bond.", "LiRhO₂'s bare levels, and so the dipole, are those of its partly filled plane, and may be far from a real surface's. So may the line-up, where the crystals hardly bond."]}, "run_times": ["structure search with the learned potential PET-MAD and D3 (154 atoms): 259 s on 16 vCPUs (AMD EPYC).", "r²SCAN+rVV10 potentials and edges of a bulk crystal in our DFT code, 2 runs (4 atoms): 4 to 7 s each on 16 vCPUs (AMD EPYC).", "HSE06 band edges of a bulk crystal in our DFT code, 2 runs (4 atoms): 5 to 7 s each on 16 vCPUs (AMD EPYC).", "r²SCAN+rVV10 relaxation of a slab in our DFT code, 3 runs (58 to 154 atoms): 69 to 849 s each on 16 vCPUs (AMD EPYC, Intel Xeon).", "r²SCAN+rVV10 single point of a slab in our DFT code, 3 runs (58 to 154 atoms): 38 to 186 s each on 16 vCPUs (AMD EPYC, Intel Xeon)."]}